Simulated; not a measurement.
{"series": "Adsorption of C2H4 on bare oxides", "what_changes": "the oxide", "about": "These values are gathered from the members' own records, and the series may have further members that aren't given here. A pair of members is compared in the methods that have both. The methods disagree on it if two put it in opposite orders, each by more than any stated margin, and it's otherwise too close to tell if one is within that margin. Signs are counted likewise. A percentage is null where the mean size is within the margin. Agreement between methods doesn't show that they're right.", "quantities": [{"quantity": "adsorption energy, in eV", "methods_and_checks": ["Plane-wave PAW DFT, with one adsorbate in a periodic slab's cell. A learned potential proposed the poses, r²SCAN+rVV10 relaxed the best, and the other functionals took its lowest structure, which they relaxed again on metals and left as it was elsewhere, so another form may be lower in them. Each value is for the lowest structure found in which the adsorbate stays whole, counted from the clean slab and the free adsorbate, and is negative for binding. A member that reacted in every start, or in effect in its lowest structure, is missing. Reactions weren't searched for and no barrier was calculated, so a member with no remark on a lower product may be only metastable too. Members can also differ in their cell, as each one's coverage shows, and unlike surfaces in their slab's thickness and in how fully they're ended."], "members": [{"member": "bare MgO(100)", "note": "0.7 per nm²; no bond to the surface", "r²SCAN+rVV10": -0.32, "rev-vdW-DF2": -0.23, "RPBE-D3": -0.35, "HSE06-D3": -0.41, "ωB97M-V": -0.32}, {"member": "bare α-Al₂O₃(0001)", "note": "0.7 per nm²; C partly bonded to the surface's Al at 2.39 Å", "r²SCAN+rVV10": -0.91, "rev-vdW-DF2": -0.79, "RPBE-D3": -0.76, "HSE06-D3": -0.94, "ωB97M-V": -0.89}, {"member": "bare α-quartz SiO₂(0001), closed by siloxane bridges", "note": "0.7 per nm²; no bond to the surface; its class is unchecked against measurements", "r²SCAN+rVV10": -0.18, "rev-vdW-DF2": -0.16, "RPBE-D3": -0.2, "HSE06-D3": -0.22, "ωB97M-V": -0.2}, {"member": "bare anatase TiO₂(101)", "note": "0.9 per nm²; C partly bonded to the surface's Ti at 2.87 Å", "r²SCAN+rVV10": -0.58, "rev-vdW-DF2": -0.46, "RPBE-D3": -0.52, "HSE06-D3": -0.63, "ωB97M-V": -0.59}, {"member": "bare Cu₂O(111)", "note": "0.8 per nm²; C bonded to the surface's Cu at 2.02 Å; counted from another form of the clean slab, 0.12 eV below its first in r²SCAN+rVV10", "r²SCAN+rVV10": -1.45, "rev-vdW-DF2": -1.21, "RPBE-D3": -1.39, "HSE06-D3": -1.35, "ωB97M-V": -1.31}, {"member": "bare wurtzite ZnO(10-10)", "note": "0.7 per nm²; C bonded to the surface's Zn at 2.36 Å", "r²SCAN+rVV10": -0.86, "rev-vdW-DF2": -0.7, "RPBE-D3": -0.79, "HSE06-D3": -0.76, "ωB97M-V": -0.81}, {"member": "bare β-Ga₂O₃(010)", "note": "0.7 per nm²; C bonded to the surface's Ga at 1.98 Å, with 2 Ga–O bonds of the slab opened; counted from a metastable form of the clean slab", "r²SCAN+rVV10": -1.93, "rev-vdW-DF2": -1.87, "RPBE-D3": -1.84, "HSE06-D3": -2.09, "ωB97M-V": -1.97}, {"member": "bare bixbyite Y₂O₃(111)", "note": "0.5 per nm²; C bonded to the surface's Y at 3.00 Å", "r²SCAN+rVV10": -0.62, "rev-vdW-DF2": -0.52, "RPBE-D3": -0.55, "HSE06-D3": -0.64, "ωB97M-V": -0.63}, {"member": "bare monoclinic ZrO₂(-111)", "note": "0.8 per nm²; C partly bonded to the surface's Zr at 2.94 Å", "r²SCAN+rVV10": -0.62, "rev-vdW-DF2": -0.51, "RPBE-D3": -0.51, "HSE06-D3": -0.66, "ωB97M-V": -0.65}, {"member": "bare rutile SnO₂(110)", "note": "0.8 per nm²; C bonded to the surface's Sn at 2.18 Å", "r²SCAN+rVV10": -1.69, "rev-vdW-DF2": -1.45, "RPBE-D3": -1.21, "HSE06-D3": -1.8, "ωB97M-V": -1.75}, {"member": "bare hexagonal La₂O₃(0001)", "note": "0.8 per nm²; C partly bonded to the surface's La at 3.23 Å", "r²SCAN+rVV10": -0.39, "rev-vdW-DF2": -0.31, "RPBE-D3": -0.31, "HSE06-D3": -0.45, "ωB97M-V": -0.39}, {"member": "bare monoclinic HfO₂(-111)", "note": "0.8 per nm²; C bonded to the surface's Hf at 2.90 Å", "r²SCAN+rVV10": -0.66, "rev-vdW-DF2": -0.53, "RPBE-D3": -0.53, "HSE06-D3": -0.68, "ωB97M-V": -0.69}], "agreement": {"margin": 0.05, "all methods": {"on_each_member's_sign": {"agree": 12, "disagree": 0}, "on_each_pair's_order": {"agree": 57, "disagree": 1, "too_close_to_tell": 8}}, "rev-vdW-DF2 against r²SCAN+rVV10": {"on_each_member's_sign": {"agree": 12, "disagree": 0}, "on_each_pair's_order": {"agree": 60, "disagree": 0, "too_close_to_tell": 6}, "mean_difference": 0.122, "mean_absolute_difference_as_percent_of_the_mean_size": 14.4, "mean_absolute_difference_in_changes_between_members_as_percent_of_their_mean_size": 11.8}, "RPBE-D3 against r²SCAN+rVV10": {"on_each_member's_sign": {"agree": 12, "disagree": 0}, "on_each_pair's_order": {"agree": 57, "disagree": 1, "too_close_to_tell": 8}, "mean_difference": 0.104, "mean_absolute_difference_as_percent_of_the_mean_size": 13.2, "mean_absolute_difference_in_changes_between_members_as_percent_of_their_mean_size": 19.2}, "HSE06-D3 against r²SCAN+rVV10": {"on_each_member's_sign": {"agree": 12, "disagree": 0}, "on_each_pair's_order": {"agree": 58, "disagree": 0, "too_close_to_tell": 8}, "mean_difference": -0.035, "mean_absolute_difference_as_percent_of_the_mean_size": 8.0, "mean_absolute_difference_in_changes_between_members_as_percent_of_their_mean_size": 13.3}, "ωB97M-V against r²SCAN+rVV10": {"on_each_member's_sign": {"agree": 12, "disagree": 0}, "on_each_pair's_order": {"agree": 60, "disagree": 0, "too_close_to_tell": 6}, "mean_difference": 0.000833, "mean_absolute_difference_as_percent_of_the_mean_size": 4.0, "mean_absolute_difference_in_changes_between_members_as_percent_of_their_mean_size": 8.6}}}]}